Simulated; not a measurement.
{"formula": "V11Rh", "space_group": "Immm", "property": "plasma frequency and Fermi velocity", "method": {"name": "r²SCAN", "program": "The DFT code and BoltzTraP2 26.3.1", "known_error": "In our tests on 28 metals, its plasma frequencies missed the measured ones by 13% in the median and were mostly too high, most of all in the magnets Fe and FeSn, at 1.7 and 2.6 times the measured."}, "notes": ["BoltzTraP2 interpolated the bands from 1513 irreducible k-points. The sums over the Fermi surface are at 300 K, without spin–orbit coupling. The plasma frequency is Drude's, unscreened. All electrons are taken to have one mean free path λ, which isn't calculated. Correlations that make electrons heavier are left out."], "structure": {"cell": {"a": 4.242, "b": 5.972, "c": 12.506}, "sites": [["V", "2a", 0, 0, 0], ["V", "4h", 0, 0.2549, 0.5], ["V", "4i", 0, 0, 0.3312], ["V", "4j", 0.5, 0, 0.1648], ["V", "8l", 0, 0.2472, 0.1685], ["Rh", "2d", 0.5, 0, 0.5]], "relaxed_in": "r²SCAN", "starting_structure": "a guess, made by putting other elements into another crystal's structure, and relaxing or resizing it with learned potentials"}, "values": {"plasma_frequency_eV": 5.46, "rms_fermi_velocity_1e5_m_per_s": 3.68, "resistivity_times_mean_free_path_1e-16_ohm_m2": 6.56, "lowest_plasma_frequency_eV": 4.75, "highest_plasma_frequency_eV": 6.26, "resistivity_times_mean_free_path_along_best_axis_1e-16_ohm_m2": 5.25, "resistivity_times_mean_free_path_along_worst_axis_1e-16_ohm_m2": 8.03}, "ground_state": {"method": "r²SCAN", "program": "dft", "energy_above_hull_meV_per_atom": 0, "magnetic_order": "none"}, "notes_on_the_results": {"notes": ["The plasma frequency is 6.26 eV along b, 5.27 along c and 4.75 along a, with a root mean square of 5.46. On their own k-mesh, these sums have 1.12 states per eV and atom at the Fermi level.", "The resistivity times λ is 5.25 × 10⁻¹⁶ Ω m² along b, 7.02 along c and 8.03 along a, with a harmonic mean of 6.56."]}, "run_times": {"this_property": ["r²SCAN single point with band energies, 8 runs (12 atoms, 320 k-points): from 9 s (bands at 93 k-points) to 25 s (bands at 756 k-points) on 16 vCPUs (AMD EPYC), summing to 2.5 min.", "BoltzTraP2, band interpolation and Boltzmann transport, 4 runs (12 atoms, 13 bands): from 9 s (93 irreducible k-points) to 24 s (1,513 irreducible k-points) on 4 vCPUs (AMD EPYC), summing to 52 s.", "Together these used 44 vCPU-minutes."]}}